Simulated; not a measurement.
{"formula": "FePd6Pt2", "space_group": "P4_2/mnm", "property": "Bader charges", "method": {"name": "r²SCAN, with Bader's analysis of the density", "program": "our DFT code", "known_error": "In our tests on over 100 crystals, our DFT code's and VASP's mean charges of an element differed by 0.01 e in the median, and by about 0.3 e at most, in perchlorates, where our DFT code's match a calculation with all the electrons."}, "notes": ["A Bader charge is not an oxidation state: in a salt it's usually smaller, and in an alloy it also counts how the atoms share the space.", "Our own script averages the atoms' charges, and gives any maximum of the density on a bond between two like atoms of a non-metal or metalloid to those atoms.", "Electrons between the atoms, as in an electride, count as an atom's unless the density has a maximum there.", "The values leave out spin–orbit coupling.", "The remaining notes are on the crystal's structure and ground state.", "r²SCAN can give a metal moments that are too large, or that the real one lacks, and can choose the wrong order."], "structure": {"cell": {"a": 8.276, "c": 3.88}, "sites": [["Fe", "2a", 0, 0, 0], ["Pd", "4f", 0.3341, 0.3341, 0], ["Pd", "8i", 0.0018, 0.6705, 0], ["Pt", "4g", 0.34, 0.66, 0]], "relaxed_in": "r²SCAN", "starting_structure": "a guess, made by putting other elements into another crystal's structure, and relaxing or resizing it with learned potentials"}, "values": {"mean_charges_e": {"Fe": 0.97, "Pd": -0.04, "Pt": -0.38}, "mean_basin_volumes_Å3": {"Fe": 10.1, "Pd": 14.7, "Pt": 17.2}}, "ground_state": {"method": "r²SCAN", "program": "our DFT code", "energy_above_hull_meV_per_atom": 0, "magnetic_order": "ferromagnetic"}, "run_times": {"this_property": ["Our DFT code, r²SCAN single point with Bader charges (18 atoms, 350 k-points, spin-polarised): 40 s on 16 vCPUs (AMD EPYC)."]}}